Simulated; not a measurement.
{"material": "P6₃/mmc Hf(10-11) on Pca2₁ HfO₂(110)", "family": "metals on semiconductors and insulators", "design": {"substrate": "HfO2 Pca2_1", "film": "Hf", "fit": 1}, "method": "One abrupt interface between two stoichiometric slabs in vacuum, at 0 K, with the film strained to the substrate. Indices are on the axes of each space group's standard setting. Each crystal was relaxed beforehand in r²SCAN+rVV10 in VASP. The learned potential PET-MAD ranked its faces and endings, and with D3 chose the arrangement, and but for magnetic metals and some other magnets set the film's thinning and inner displacements and each slab's far face, which DFT holds as they are. r²SCAN+rVV10 in our DFT code (PAW, 480 eV, dipole correction) relaxed up to 6 Å on each side of the interface, and the same atoms of each slab alone, for up to three pairs of endings. The values are those of the pair with the highest work of separation less the cost of its two cuts, which is the potential's less what the bare slabs gain in DFT. Band edges are those of the unstrained bulk crystals in HSE06, plus any spin–orbit shift from r²SCAN in VASP, lined up by the atoms' potentials in each slab's middle, and followed to the interface along any field there.", "check_against_measurements": {"summary": "The barriers were compared with published measurements on 249 pairs, whatever face was measured and with a pair's two barriers related by its measured gap, and were 0.45 eV off for electrons and 0.53 for holes (root mean square), with the largest misses on wide gaps. Their differences between two substrates under one metal beat predicting none, though for electrons only narrowly without the gaps of over 5 eV, but those between two metals on one substrate didn't: they were 0.44 eV off against 0.38, though 70% of those measured at 0.2 eV or more had the right sign. The works were compared with those of 62 pairs, mostly from liquid drops on ceramics or glass and then raised by 28% (the median by which the solid metals' calculated surface energies exceed their liquids' measured surface tensions), and were 0.76 J/m² too high on average, most of all on nitrides, SiC and diamond, and their differences were worse than predicting none (1.04 against 0.54 J/m²). The dipole is unchecked. Where two metals' barriers were calculated to differ by 0.65 eV or more, the measured difference was typically a third of that, so a ranking of metals is the calculation's, and may not hold in real contacts. The 25 electron barriers that were calculated at 0.6 eV or less, with 1.5 eV or more for holes, were 0.5 eV too low on average. About a fifth of the library was added after this comparison: most of its magnets, ordered alloys and semimetals, every crystal of over 24 atoms, and those with Pr, Nd or a noble gas. Eleven electron barriers with those metals, seven of them Cr's, were then 0.77 eV off, or 0.43 without Cr on BN, which was 2.2 eV too low. Three more were stopped unfinished.", "properties": {"electron barrier": {"bar": "missed, with an error in a change of substrate of 0.63 eV, against a bar of 0.40 and 1.31 for predicting no change", "least_change_taken_as_resolved": "0.65 eV"}, "hole barrier": {"bar": "missed, with an error in a change of substrate of 0.80 eV, against a bar of 0.40 and 1.71 for predicting no change", "least_change_taken_as_resolved": "0.8 eV"}}, "failed": {"a barrier's change between two metals on one substrate": "an error of 0.44 eV, against a bar of 0.40 and 0.38 for predicting no change", "work of separation": "an error in a change of 1.04 J/m², against a bar of 0.45 and 0.54 for predicting no change"}}, "known_limit": "Against measurements of liquid metals on crystals with a gap, this method's works of separation did worse than predicting no change. They are those of ideal, clean faces, and can be many times the measured ones, above all on diamond, SiC and nitrides.", "warnings": ["Nothing tests how far the two crystals would react in time, or whether this interface could be grown. Other faces, endings or oxygen contents can give very different values."], "substrate": {"formula": "HfO2", "space_group": "Pca2_1", "lattice_lengths_A": [5.223, 5.015, 5.037], "face": "(110)", "cells_in_the_ending": 1, "outer_planes_before_relaxing": "HfO₃, Hf at 0.4 Å, O at 0.9 Å, O at 1.3 Å", "on_the_relaxed_bare_face": "each element's outermost atom lies at a depth of 0.0 Å for O and 0.4 Å for Hf", "hse06_gap_eV": 6.04, "r2scan_rvv10_gap_without_spin_orbit_coupling_eV": 4.95, "spin_orbit_coupling_included": true, "bare_ionisation_energy_eV": 7.11, "bare_electron_affinity_eV": 1.07}, "film": {"formula": "Hf", "space_group": "P6_3/mmc", "lattice_lengths_A": [3.183, 3.183, 5.022], "face": "(10-11)", "cells_in_the_ending": 1, "outer_planes_before_relaxing": "Hf, Hf at 0.4 Å, Hf at 2.4 Å, Hf at 2.8 Å", "note": "The lattice lengths are the unstrained crystal's, and the bare levels the strained film's.", "bare_work_function_eV": 4.09}, "fit": "4 cells of Hf(10-11) on 2 of HfO₂(110), with [01-1-1] along [1-10], in 72.9 Å² and 160 atoms; the film is strained by +4.7% and −4.4% in the plane and −0.3% along its normal", "values": {"electron_barrier_eV": 1.48, "hole_barrier_eV": 4.56, "work_of_separation_J_per_m2": 2.43, "shortest_distance_across_A": 2.02, "interface_dipole_eV": 1.54}, "standard_errors": {"work_of_separation_J_per_m2": 0.06, "electron_barrier_eV": 0.07, "hole_barrier_eV": 0.07, "interface_dipole_eV": 0.1, "shortest_distance_across_A": 0.04}, "definitions": {"electron_barrier_eV": "The substrate's conduction edge less the Fermi level.", "hole_barrier_eV": "The Fermi level less the substrate's valence edge.", "work_of_separation_J_per_m2": "The energy to part the interface into two relaxed slabs, with the film still strained.", "shortest_distance_across_A": "The shortest distance between an atom of the substrate and one of the film.", "interface_dipole_eV": "How far joining raises the film's levels against the substrate's, from where a common vacuum level puts them.", "standard_errors": "Rough allowances for tied endings, a field in a slab, charge in r²SCAN's bands or a semimetal's gap on the k-mesh. They aren't statistical, and leave out the method's own error."}, "search": ["the learned potential PET-MAD, with D3's dispersion, relaxed 64 placings of 2 pairs of endings, and has a work of separation of 2.59 J/m² for this one", "HfO₂ ends, before relaxing and in one cell of its face, in HfO₃, Hf at 0.4 Å, O at 0.9 Å, O at 1.3 Å", "Hf ends, before relaxing and in one cell of its face, in Hf, Hf at 0.4 Å, Hf at 2.4 Å, Hf at 2.8 Å"], "other_endings": ["in the same DFT with HfO₂ ending in O, Hf₂O at 0.6 Å, O₂ at 0.9 Å, HfO₃ at 2.4 Å, which ranks 0.01 J/m² behind: electron barrier 1.62 eV, hole barrier 4.42 eV, dipole +1.34 eV and work of separation 2.55 J/m², with a bare ionisation energy of 7.18 eV for HfO₂ and Hf–O nearest across (its joined cell's furthest atom, of Hf, moved 1.01 Å)", "another pair of endings ties with the first, in this ranking or in the potential's alone, so its values could have come first"], "bonding": "shortest distance across 2.02 Å (Hf–O, the film's atom first); contacts within 1.17 times their covalent radii and 0.7 Å of both atoms' shortest: Hf–O 9.6 per nm² at 2.02–2.51 Å, Hf–Hf 6.9 per nm² at 3.05–3.43 Å", "structure": {"cell_A": [[0.0, 7.24, 0.0], [-10.074, 0.0, 0.0], [0.0, 0.0, 43.2]], "symbols": "O O O Hf Hf O O Hf Hf O O O O O O Hf Hf O O Hf Hf O O O O O O Hf Hf O O Hf Hf O O O O O O Hf Hf O O Hf Hf O O O O O O Hf Hf O O Hf Hf O O O O O O Hf Hf O O Hf Hf O O O O O O Hf Hf O O Hf Hf O O O O O O Hf Hf O O Hf Hf O O O O O O Hf Hf O O Hf Hf O O O O O O Hf Hf O O Hf Hf O O O Hf Hf Hf Hf Hf Hf Hf Hf Hf Hf Hf Hf Hf Hf Hf Hf Hf Hf Hf Hf Hf Hf Hf Hf Hf Hf Hf Hf Hf Hf Hf Hf Hf Hf Hf Hf Hf Hf Hf Hf", "substrate_atoms": 120, "positions_from_the_learned_potential_A": [[-3.82, 3.31, 7.43], [-1.64, 0.47, 7.46], [-1.22, 3.24, 7.6], [-5.0, 4.9, 7.87], [-5.1, 1.58, 7.9], [-4.19, 6.81, 7.95], [-1.77, 5.32, 8.76], [-2.51, 3.36, 9.18], [-2.5, 7.16, 9.2], [-3.76, 1.67, 9.53], [-4.29, 4.51, 9.63], [-1.22, 1.63, 9.64], [-3.78, 6.79, 11.0], [-1.81, 3.94, 11.05], [-1.26, 6.7, 11.14], [-5.02, 1.24, 11.32], [-5.06, 5.04, 11.46], [-4.33, 3.07, 11.91], [-1.82, 1.58, 12.36], [-2.52, 6.87, 12.86], [-2.52, 3.38, 12.99], [-3.78, 5.2, 13.13], [-4.34, 0.69, 13.21], [-1.26, 5.09, 13.24], [-3.78, 3.04, 14.65], [-1.82, 0.19, 14.69], [-1.26, 2.92, 14.76], [-5.03, 4.74, 14.91], [-5.03, 1.25, 15.03], [-4.34, 6.54, 15.54], [-1.82, 5.05, 15.97], [-2.52, 3.11, 16.48], [-2.52, 6.85, 16.61], [-3.78, 1.43, 16.75], [-4.34, 4.16, 16.83], [-1.26, 1.32, 16.86], [-3.78, 6.51, 18.27], [-1.82, 3.67, 18.3], [-1.26, 6.39, 18.38], [-5.03, 0.98, 18.52], [-5.03, 4.72, 18.65], [-4.34, 2.78, 19.19], [-1.81, 1.29, 19.62], [-2.52, 6.58, 20.05], [-2.52, 3.09, 20.19], [-3.81, 4.93, 20.44], [-4.32, 0.38, 20.52], [-1.29, 4.84, 20.54], [-3.79, 2.73, 21.88], [-1.8, 7.24, 21.89], [-1.26, 2.69, 21.98], [-5.08, 4.42, 22.16], [-5.02, 0.93, 22.3], [-4.41, 6.17, 23.02], [-1.83, 4.73, 23.46], [-2.63, 2.84, 23.65], [-2.44, 6.62, 23.69], [-3.76, 1.04, 24.06], [-4.53, 3.63, 24.07], [-1.28, 1.36, 24.3], [-8.86, 3.31, 7.43], [-6.67, 0.47, 7.46], [-6.25, 3.24, 7.6], [-10.04, 4.9, 7.87], [-0.06, 1.58, 7.9], [-9.23, 6.81, 7.95], [-6.81, 5.32, 8.76], [-7.55, 3.36, 9.18], [-7.53, 7.16, 9.2], [-8.8, 1.67, 9.53], [-9.32, 4.51, 9.63], [-6.26, 1.63, 9.64], [-8.82, 6.79, 11.0], [-6.85, 3.94, 11.05], [-6.3, 6.7, 11.14], [-10.05, 1.24, 11.32], [-0.02, 5.04, 11.46], [-9.37, 3.07, 11.91], [-6.86, 1.58, 12.36], [-7.55, 6.87, 12.86], [-7.55, 3.38, 12.99], [-8.81, 5.2, 13.13], [-9.38, 0.69, 13.21], [-6.29, 5.09, 13.24], [-8.81, 3.04, 14.65], [-6.86, 0.19, 14.69], [-6.29, 2.92, 14.76], [-10.07, 4.74, 14.91], [-10.07, 1.25, 15.03], [-9.38, 6.54, 15.54], [-6.86, 5.05, 15.97], [-7.55, 3.11, 16.48], [-7.55, 6.85, 16.61], [-8.81, 1.43, 16.75], [-9.38, 4.16, 16.83], [-6.29, 1.32, 16.86], [-8.81, 6.51, 18.27], [-6.86, 3.67, 18.3], [-6.29, 6.39, 18.38], [-10.07, 0.98, 18.52], [-10.07, 4.72, 18.65], [-9.38, 2.78, 19.17], [-6.85, 1.27, 19.61], [-7.55, 6.57, 20.05], [-7.56, 3.07, 20.17], [-8.84, 4.92, 20.42], [-9.33, 0.42, 20.49], [-6.33, 4.79, 20.52], [-8.82, 2.74, 21.87], [-6.78, 7.11, 21.9], [-6.27, 2.59, 21.95], [-10.07, 4.42, 22.15], [-0.01, 1.02, 22.24], [-9.54, 6.27, 22.84], [-6.92, 4.73, 23.39], [-7.55, 2.76, 23.61], [-7.69, 6.63, 23.69], [-8.85, 1.13, 24.01], [-9.31, 3.82, 24.1], [-6.35, 0.96, 24.28], [-3.23, 3.88, 35.77], [-1.08, 1.48, 35.47], [-1.11, 3.75, 33.53], [-9.1, 1.38, 33.11], [-1.47, 1.82, 31.05], [-1.94, 4.85, 30.69], [-9.48, 1.63, 28.56], [-2.35, 2.93, 28.32], [-2.19, 5.1, 26.35], [-0.02, 2.8, 25.72], [-0.71, 5.69, 35.77], [-8.64, 3.29, 35.47], [-8.66, 5.56, 33.53], [-6.58, 3.19, 33.11], [-9.02, 3.63, 31.05], [-9.49, 6.66, 30.69], [-6.87, 3.46, 28.67], [-9.8, 4.64, 28.24], [-9.8, 6.86, 26.28], [-7.58, 4.67, 26.0], [-8.26, 0.26, 35.77], [-6.12, 5.1, 35.47], [-6.15, 0.13, 33.53], [-4.07, 5.0, 33.11], [-6.5, 5.44, 31.05], [-6.97, 1.23, 30.69], [-4.44, 5.32, 28.45], [-7.36, 6.53, 28.3], [-7.32, 1.49, 26.32], [-5.03, 6.81, 25.54], [-5.75, 2.07, 35.77], [-3.6, 6.91, 35.47], [-3.63, 1.94, 33.53], [-1.55, 6.81, 33.11], [-3.98, 0.01, 31.05], [-4.46, 3.04, 30.69], [-1.81, 7.04, 28.72], [-4.82, 1.11, 28.22], [-4.78, 3.36, 26.06], [-2.55, 0.97, 26.16]], "relaxed_positions_A": [[-3.82, 3.31, 7.43], [-1.64, 0.47, 7.46], [-1.22, 3.24, 7.6], [-5.0, 4.9, 7.87], [-5.1, 1.58, 7.9], [-4.19, 6.81, 7.95], [-1.77, 5.32, 8.76], [-2.51, 3.36, 9.18], [-2.5, 7.16, 9.2], [-3.76, 1.67, 9.53], [-4.29, 4.51, 9.63], [-1.22, 1.63, 9.64], [-3.78, 6.79, 11.0], [-1.81, 3.94, 11.05], [-1.26, 6.7, 11.14], [-5.02, 1.24, 11.32], [-5.06, 5.04, 11.46], [-4.33, 3.07, 11.91], [-1.82, 1.58, 12.36], [-2.52, 6.87, 12.86], [-2.52, 3.38, 12.99], [-3.78, 5.2, 13.13], [-4.34, 0.69, 13.21], [-1.26, 5.09, 13.24], [-3.78, 3.04, 14.65], [-1.82, 0.19, 14.69], [-1.26, 2.92, 14.76], [-5.03, 4.74, 14.91], [-5.03, 1.25, 15.03], [-4.34, 6.54, 15.54], [-1.82, 5.05, 15.97], [-2.52, 3.11, 16.48], [-2.52, 6.85, 16.61], [-3.78, 1.43, 16.75], [-4.34, 4.16, 16.83], [-1.26, 1.32, 16.86], [-3.78, 6.51, 18.27], [-1.82, 3.67, 18.3], [-1.26, 6.39, 18.38], [-5.03, 0.98, 18.52], [-5.03, 4.72, 18.65], [-4.36, 2.77, 19.15], [-1.86, 1.28, 19.54], [-2.53, 6.57, 20.07], [-2.53, 3.08, 20.2], [-3.8, 4.91, 20.4], [-4.37, 0.38, 20.5], [-1.28, 4.8, 20.48], [-3.81, 2.7, 21.88], [-1.85, 7.16, 21.87], [-1.28, 2.61, 21.86], [-5.12, 4.4, 22.22], [-5.05, 0.92, 22.34], [-4.43, 6.18, 22.99], [-1.87, 4.69, 23.23], [-2.56, 2.79, 23.58], [-2.47, 6.55, 23.73], [-3.77, 1.03, 24.07], [-4.44, 3.67, 24.08], [-1.33, 1.15, 24.1], [-8.86, 3.31, 7.43], [-6.67, 0.47, 7.46], [-6.25, 3.24, 7.6], [-10.04, 4.9, 7.87], [-0.06, 1.58, 7.9], [-9.23, 6.81, 7.95], [-6.81, 5.32, 8.76], [-7.55, 3.36, 9.18], [-7.53, 7.16, 9.2], [-8.8, 1.67, 9.53], [-9.32, 4.51, 9.63], [-6.26, 1.63, 9.64], [-8.82, 6.79, 11.0], [-6.85, 3.94, 11.05], [-6.3, 6.7, 11.14], [-10.05, 1.24, 11.32], [-0.02, 5.04, 11.46], [-9.37, 3.07, 11.91], [-6.86, 1.58, 12.36], [-7.55, 6.87, 12.86], [-7.55, 3.38, 12.99], [-8.81, 5.2, 13.13], [-9.38, 0.69, 13.21], [-6.29, 5.09, 13.24], [-8.81, 3.04, 14.65], [-6.86, 0.19, 14.69], [-6.29, 2.92, 14.76], [-10.07, 4.74, 14.91], [-10.07, 1.25, 15.03], [-9.38, 6.54, 15.54], [-6.86, 5.05, 15.97], [-7.55, 3.11, 16.48], [-7.55, 6.85, 16.61], [-8.81, 1.43, 16.75], [-9.38, 4.16, 16.83], [-6.29, 1.32, 16.86], [-8.81, 6.51, 18.27], [-6.86, 3.67, 18.3], [-6.29, 6.39, 18.38], [-10.07, 0.98, 18.52], [-10.07, 4.72, 18.65], [-9.39, 2.77, 19.14], [-6.87, 1.27, 19.57], [-7.55, 6.57, 20.1], [-7.55, 3.07, 20.22], [-8.82, 4.9, 20.36], [-9.37, 0.38, 20.46], [-6.31, 4.77, 20.5], [-8.83, 2.73, 21.83], [-6.8, 7.1, 21.93], [-6.3, 2.56, 21.99], [-10.1, 4.4, 22.14], [-0.04, 0.96, 22.26], [-9.51, 6.18, 22.8], [-6.99, 4.69, 23.24], [-7.65, 2.77, 23.68], [-7.67, 6.6, 23.78], [-8.8, 1.05, 23.8], [-9.61, 3.59, 24.01], [-6.36, 1.04, 24.35], [-2.98, 4.13, 35.97], [-0.84, 1.72, 35.66], [-0.87, 4.0, 33.72], [-8.86, 1.62, 33.3], [-1.22, 2.06, 31.24], [-1.69, 5.09, 30.88], [-9.17, 1.89, 28.81], [-2.11, 3.15, 28.49], [-1.98, 5.39, 26.61], [0.2, 3.13, 25.98], [-0.47, 5.94, 35.97], [-8.4, 3.53, 35.66], [-8.42, 5.81, 33.72], [-6.34, 3.43, 33.3], [-8.78, 3.87, 31.24], [-9.25, 6.9, 30.88], [-6.61, 3.7, 28.89], [-9.54, 4.92, 28.49], [-9.53, 7.14, 26.52], [-7.37, 4.91, 26.34], [-8.02, 0.51, 35.97], [-5.88, 5.34, 35.66], [-5.9, 0.38, 33.72], [-3.82, 5.24, 33.3], [-6.26, 5.68, 31.24], [-6.73, 1.47, 30.88], [-4.2, 5.54, 28.62], [-7.1, 6.78, 28.53], [-7.08, 1.8, 26.51], [-4.96, 6.98, 25.66], [-5.5, 2.32, 35.97], [-3.36, 7.15, 35.66], [-3.38, 2.19, 33.72], [-1.3, 7.05, 33.3], [-3.74, 0.25, 31.24], [-4.21, 3.28, 30.88], [-1.58, 7.32, 28.85], [-4.51, 1.33, 28.37], [-4.55, 3.69, 26.1], [-2.36, 1.15, 26.14]], "largest_force_eV_per_A": 0.072}, "run_times": ["structure search with the learned potential PET-MAD and D3 (160 atoms): 356 s on 16 vCPUs (Intel Xeon).", "r²SCAN+rVV10 potentials and edges of a bulk crystal in our DFT code (12 atoms): 10 s on 16 vCPUs (Intel Xeon).", "HSE06 band edges of a bulk crystal in our DFT code (12 atoms): 11 s on 16 vCPUs (AMD EPYC).", "r²SCAN+rVV10 relaxation of a slab in our DFT code, 5 runs (40 to 160 atoms): 54 to 1,233 s each on 16 vCPUs (AMD EPYC, Intel Xeon).", "r²SCAN+rVV10 single point of a slab in our DFT code, 2 runs (160 atoms): 460 to 613 s each on 60 vCPUs (Intel Xeon).", "r²SCAN+rVV10 single point of a slab in our DFT code, 3 runs (40 to 120 atoms): 128 to 329 s each on 16 vCPUs (AMD EPYC, Intel Xeon)."]}